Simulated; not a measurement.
{"formula": "AgHf2S4", "space_group": "Fd-3m", "property": "plasma frequency and Fermi velocity", "method": {"name": "r²SCAN", "program": "The DFT code and BoltzTraP2 26.3.1", "known_error": "In our tests on 28 metals, its plasma frequencies missed the measured ones by 13% in the median and were mostly too high, most of all in the magnets Fe and FeSn, at 1.7 and 2.6 times the measured."}, "notes": ["BoltzTraP2 interpolated the bands from 35 irreducible k-points. The sums over the Fermi surface are at 300 K, without spin–orbit coupling. The plasma frequency is Drude's, unscreened. All electrons are taken to have one mean free path λ, which isn't calculated. Correlations that make electrons heavier are left out."], "values": {"plasma_frequency_eV": 2.97, "rms_fermi_velocity_1e5_m_per_s": 3.87, "resistivity_times_mean_free_path_1e-16_ohm_m2": 23.5}, "structure": {"origin_choice": 2, "cell": {"a": 10.639}, "sites": [["Ag", "8a", 0.125, 0.125, 0.125], ["Hf", "16d", 0.5, 0.5, 0.5], ["S", "32e", 0.2592, 0.2592, 0.2592]], "relaxed_in": "r²SCAN", "starting_structure": "a guess, made by putting other elements into a structure that a learned potential had relaxed, and scaling its cell"}, "ground_state": {"method": "r²SCAN", "program": "dft", "energy_above_hull_meV_per_atom": 98, "magnetic_order": "none"}, "notes_on_the_results": {"notes": ["On their own k-mesh, these sums have 0.48 states per eV and atom at the Fermi level."]}, "run_times": {"this_property": ["r²SCAN single point with band energies, 2 runs (14 atoms, 6×6×6 k-mesh): 11 s (bands at 16 k-points) and 36 s (bands at 35 k-points) on 4 vCPUs (Intel Xeon).", "r²SCAN single point with band energies (14 atoms, 6×6×6 k-mesh, bands at 320 k-points): 13 s on 16 vCPUs (AMD EPYC).", "BoltzTraP2, band interpolation and Boltzmann transport, 2 runs (14 atoms): 2 s (3 bands, 16 irreducible k-points) and 2 s (4 bands, 35 irreducible k-points) on 4 vCPUs (AMD EPYC).", "Together these used 6.9 vCPU-minutes."]}}